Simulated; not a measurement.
{"formula": "PbFeIO6", "space_group": "P312", "property": "altermagnetism and spin splitting", "method": {"name": "r²SCAN", "program": "dft", "known_error": "Its classing of a given order agreed with a second analysis for all 137 antiferromagnets in our tests, so it is as sure as the calculated order and structure."}, "notes": ["These values belong to the calculated collinear order, which may well not be the real one, and another order would have others.", "The values leave out spin–orbit coupling.", "The remaining notes are on the crystal's structure and ground state.", "r²SCAN can choose the wrong magnetic order, or give one to a crystal that really has none."], "caution": "The crystal's structure or ground state is in some doubt; see the notes after the results.", "values": {"is_altermagnet": false, "largest_spin_moment_within_a_sphere_μB": 3.91}, "structure": {"cell": {"a": 5.225, "c": 5.367}, "sites": [["Pb", "1a", 0, 0, 0], ["Fe", "1d", "1/3", "2/3", 0.5], ["I", "1f", "2/3", "1/3", 0.5], ["O", "6l", 0.3889, 0.019, 0.7001]], "relaxed_in": "r²SCAN", "starting_structure": "a guess, made by putting other elements into another crystal's structure, and relaxing or resizing it with learned potentials"}, "ground_state": {"method": "r²SCAN", "program": "dft", "energy_above_hull_meV_per_atom": 0, "magnetic_order": "antiferromagnetic"}, "notes_on_the_results": {"notes": ["In the calculated order, spins are opposed in 2/3 of the Fe–Fe pairs at 5.22 Å and in half at 5.37 Å. The real crystal's pattern can be another.", "It isn't an altermagnet, since a translation takes one spin's atoms to the other's, which makes the two spins' bands the same at every k-point. None of the orders that were searched is one.", "The remaining notes are on the crystal's structure and ground state.", "Without a U, the gap in r²SCAN of a compound with moments on an open d shell can be several times too narrow."]}}